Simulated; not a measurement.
{"formula": "Sr4RhNbO8", "space_group": "Cmmm", "property": "lattice thermal conductivity", "of": {"temperature_K": 300}, "method": {"name": "the phonons' Boltzmann equation with three-phonon, four-phonon and isotope scattering, and wave-like tunnelling between branches, on forces from r²SCAN", "program": "The DFT code, phono3py 4.13 and FourPhonon 1.3, with our own scripts for the force constants", "known_error": "In our test of r²SCAN near 300 K on 44 crystals that are bonded in three dimensions, it lay typically 13% above single crystals' measured values and 50% above polycrystals', and one in ten was off by a factor of 2."}, "notes": ["The crystal is taken as perfectly ordered, and any mixing of its elements on one kind of site, as in a solid solution, would usually lower the conductivity, and greatly if their masses differ widely.", "The conductivity is a mean over directions, for the perfect lattice as it is at 0 K, whether or not that survives to this temperature.", "The force constants were fitted to the forces in 100 randomly displaced supercells, with Born charges found by perturbation theory with r²SCAN.", "The strongest bonds set the cubic forces' share, which says little of a loosely held atom.", "The carriers' medians are weighted by the heat that each mode carries, and that of the free path needn't be the product of the other two. These medians follow whichever modes still carry the heat, so more scattering can raise them.", "Branches are counted from the lowest at each wavevector.", "The phonons' mesh has 486 wavevectors, and a listed mode's share of the heat is that of all its equivalent wavevectors together. The modes nearest Γ also stand for the longer waves that the mesh misses, so their shares, and those of the lowest frequencies, depend on the mesh. The four-phonon rates are sampled at random, so the lifetime and share of a mode that is scattered mostly that way can be far off.", "Tunnelling between branches is in the conductivity, and is left out of the shares of the heat and of the medians.", "An element's sites are numbered in the order in which the structure lists them.", "Wavevectors q are in the reciprocal axes of the conventional cell. After ≡ comes the shortest equivalent one.", "The remaining notes are on the crystal's structure and ground state.", "In our tests on compounds of Rh, Ir, Pd, Pt or Au with oxygen or a halogen, the gap in r²SCAN was typically 30 to 50% narrower than HSE06's, which may itself be too wide."], "values": {"conductivity_W_per_m_K": 3.4, "conductivity_by_axis_W_per_m_K": {"a": 3.8, "b": 2.7, "c": 3.6}, "isotopically_pure_conductivity_W_per_m_K": 3.4, "conductivity_in_100_nm_grains_W_per_m_K": 2.7, "conductivity_by_axis_within_one_100_nm_grain_W_per_m_K": {"a": 3.0, "b": 2.2, "c": 2.9}, "frequency_below_which_heat_is_carried_in_100_nm_grains_cm-1": {"50%": 121, "90%": 506}, "percent_of_heat_by_the_lowest_three_branches_in_100_nm_grains": 41, "lattice_thermal_diffusivity_mm2_per_s": 1.4, "isochoric_heat_capacity_MJ_per_m3_K": 2.41, "heat_carriers": {"median_free_path_nm": 9.7, "median_speed_km_per_s": 3.2, "median_lifetime_ps": 2.9, "percent_of_heat_capacity_that_carries_half_the_heat": 1.1}, "frequency_below_which_heat_is_carried_cm-1": {"50%": 69, "90%": 408}, "percent_of_heat_by_frequency_cm-1": {"0 to 100": 56, "100 to 200": 20, "200 to 300": 6, "300 to 400": 7, "400 to 500": 2, "500 to 600": 4, "over 600": 4}, "percent_of_heat_by_branch": {"1": 17, "2": 25, "3": 11, "4": 2, "5": 1, "6": 1, "7 to 42": 43}, "modes_that_carry_the_most_heat": [{"branch": 2, "at": "q = (1/9, 0, 0)", "equivalent_wavevectors": 2, "frequency_cm-1": 29, "speed_km_per_s": 4.1, "lifetime_ps": 50, "percent_of_heat": 4.1}, {"branch": 2, "at": "q = (0, 0, 1/9)", "equivalent_wavevectors": 2, "frequency_cm-1": 29, "speed_km_per_s": 4.1, "lifetime_ps": 49, "percent_of_heat": 4.0}, {"branch": 3, "at": "q = (0, 0, 1/9)", "equivalent_wavevectors": 2, "frequency_cm-1": 42, "speed_km_per_s": 6.0, "lifetime_ps": 15, "percent_of_heat": 2.6}, {"branch": 1, "at": "q = (1/9, 0, 0)", "equivalent_wavevectors": 2, "frequency_cm-1": 22, "speed_km_per_s": 3.3, "lifetime_ps": 48, "percent_of_heat": 2.5}, {"branch": 3, "at": "q = (0, 1/3, 0)", "equivalent_wavevectors": 2, "frequency_cm-1": 58, "speed_km_per_s": 6.4, "lifetime_ps": 8.4, "percent_of_heat": 2.4}, {"branch": 3, "at": "q = (1/9, 0, 0)", "equivalent_wavevectors": 2, "frequency_cm-1": 42, "speed_km_per_s": 6.0, "lifetime_ps": 13, "percent_of_heat": 2.3}, {"branch": 1, "at": "q = (0, 1/3, 0)", "equivalent_wavevectors": 2, "frequency_cm-1": 28, "speed_km_per_s": 3.1, "lifetime_ps": 32, "percent_of_heat": 2.1}, {"branch": 2, "at": "q = (1/9, 0, 1/9)", "equivalent_wavevectors": 4, "frequency_cm-1": 31, "speed_km_per_s": 3.4, "lifetime_ps": 21, "percent_of_heat": 2.0}], "heat_capacity_weighted_anharmonic_linewidth_percent_of_frequency": 3.5, "cubic_forces_at_classical_thermal_displacements_percent_of_harmonic": 14, "four_phonon_percent_of_heat_carrying_phonons_scattering": 20, "tunnelling_percent_of_conductivity": 14}, "structure": {"cell": {"a": 5.567, "b": 12.711, "c": 5.559}, "sites": [["Sr", "4i", 0, 0.3524, 0], ["Sr", "4j", 0, 0.1453, 0.5], ["Rh", "2a", 0, 0, 0], ["Nb", "2c", 0.5, 0, 0.5], ["O", "4i", 0, 0.1641, 0], ["O", "4j", 0, 0.3395, 0.5], ["O", "8o", 0.2527, 0, 0.2535]], "relaxed_in": "r²SCAN", "starting_structure": "a guess, made by putting other elements into another crystal's structure, and relaxing or resizing it with learned potentials"}, "ground_state": {"method": "r²SCAN", "program": "dft", "energy_above_hull_meV_per_atom": 0, "magnetic_order": "none"}, "notes_on_the_results": {"notes": ["The conductivity would be 29% higher without four-phonon scattering, and 1% lower in the relaxation-time approximation.", "Our own correction for the longest sound waves, which phono3py's mesh samples poorly, gives 12% of the conductivity.", "The grains' walls are taken to scatter every phonon. The conductivity in grains includes 0.47 W/(m K) of tunnelling, which was calculated again with the walls' scattering added to the modes' widths. The values by axis within one grain include tunnelling.", "Tunnelling isn't calculated again for the mean values without four-phonon scattering and with one isotope of each element, but is held at 0.47 W/(m K).", "By the fitted force constants, the lowest optical mode at Γ is 63 cm⁻¹, moving the atoms mostly along c, with 52% of its kinetic energy on O (21% on O1 and 15% on O2) and 48% on Sr (43% on Sr2); and the lowest mode of the waves that double the cell, at the zone-boundary point q = (1, 0, 0) ≡ (0, 1, 0), is 61 cm⁻¹, moving the atoms mostly along a, with 57% of its kinetic energy on Sr (56% on Sr1) and 43% on O (15% on O2 and 14% on O1). A mode can be low because its atoms are heavy, so these shares needn't show which atom is held most loosely.", "A separate calculation of its harmonic spectrum, by frozen waves, found no imaginary mode at its own wavevectors."]}, "run_times": {"this_property": ["Drawing of randomly displaced supercells: 2 s on 4 vCPUs (Intel Xeon).", "r²SCAN single point, 102 runs: from 8 s (42 atoms, 12 k-points) to 33 s (70 atoms, 18 k-points) on 16 vCPUs, summing to 27 min.", "r²SCAN single point, 2 runs (42 atoms, 9 k-points): 17 s each on 4 vCPUs (AMD EPYC).", "r²SCAN DFPT permittivity and Born charges with their ground state (14 atoms, 96 k-points, further k-points of its own for the field's response): 35 s on 16 vCPUs (AMD EPYC).", "phono3py and FourPhonon, phonon Boltzmann transport with three-phonon scattering and randomly sampled four-phonon processes, after a fit of force constants to given forces (14 atoms, 486 three-phonon q-points): 3.7 min on 16 vCPUs (AMD EPYC).", "Together these used 8.4 vCPU-hours."]}}